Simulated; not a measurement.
{"material": "R-3 TiNb₃O₆(10-11) on Fd-3m La₂Zr₂O₇(110)", "family": "junctions of semiconductors and insulators", "design": {"substrate": "La2Zr2O7", "film": "TiNb3O6", "fit": 1}, "method": "One abrupt interface between two stoichiometric slabs in vacuum, at 0 K, with the film strained to the substrate. Indices are on the axes of each space group's standard setting. Each crystal was relaxed beforehand in r²SCAN+rVV10 in VASP. The learned potential PET-MAD ranked its faces and endings, and with D3 chose the arrangement, and but for magnetic metals and some other magnets set the film's thinning and inner displacements and each slab's far face, which DFT holds as they are. r²SCAN+rVV10 in our DFT code (PAW, 480 eV, dipole correction) relaxed up to 6 Å on each side of the interface, and the same atoms of each slab alone, for up to three pairs of endings. The values are those of the pair with the highest work of separation less the cost of its two cuts, which is the potential's less what the bare slabs gain in DFT. Band edges are those of the unstrained bulk crystals in HSE06, plus any spin–orbit shift from r²SCAN in VASP, lined up by the atoms' potentials in each slab's middle, and followed to the interface along any field there.", "check_against_measurements": {"summary": "The valence offsets were compared with published measurements on 103 pairs, whatever face was measured, and the conduction offsets on 40, many of them derived from measured gaps. They were 0.91 and 0.93 eV off (root mean square). Half of the valence offsets were within 0.38 eV, but 19 missed by over 1 eV, and the worst by 3.9 eV. Sorted afterwards, those with a face that is said to be made neutral by a partly filled plane, or with a warning of a field, did no better than predicting no change, and those with a gap of over 6 eV were about 1.2 eV off. The work and the dipole are unchecked. About a fifth of the library was added after this comparison: most of its magnets, ordered alloys and semimetals, every crystal of over 24 atoms, and those with Pr, Nd or a noble gas.", "properties": {"valence offset": {"bar": "missed, with a mean error in a change of 0.92 eV, against a bar of 0.35 and 1.76 for predicting no change", "least_change_taken_as_resolved": "0.95 eV"}, "conduction offset": {"bar": "missed, with a mean error in a change of 0.70 eV, against a bar of 0.35 and 1.42 for predicting no change", "least_change_taken_as_resolved": "0.95 eV"}}}, "known_limit": "Our DFT code often warns that a k-mesh, which is shifted off Γ, lacks the crystal's symmetry. For 107 bulk crystals with that warning, the HSE06 gaps were within 0.1 eV of VASP's. Its effect on the slabs is untested.", "warnings": ["Nothing tests how far the two crystals would react in time, or whether this interface could be grown. Other faces, endings or oxygen contents can give very different values."], "caution": "Some of these results are doubtful; see the notes after them.", "substrate": {"formula": "La2Zr2O7", "space_group": "Fd-3m", "lattice_lengths_A": [10.784, 10.784, 10.784], "face": "(110)", "cells_in_the_ending": 1, "outer_planes_before_relaxing": "O₂, LaZr at 0.3 Å, O₂ at 0.7 Å, La₂Zr₂O₆ at 2.2 Å (the cut goes through a plane of O₄, and leaves it partly filled, with O₂)", "on_the_relaxed_bare_face": "each element's outermost atom lies at a depth of 0.0 Å for O, 0.2 Å for La and 0.3 Å for Zr", "hse06_gap_eV": 5.55, "r2scan_rvv10_gap_without_spin_orbit_coupling_eV": 4.49, "spin_orbit_coupling_included": true, "bare_ionisation_energy_eV": 6.65, "bare_electron_affinity_eV": 1.1}, "film": {"formula": "TiNb3O6", "space_group": "R-3", "lattice_lengths_A": [7.904, 7.904, 14.392], "face": "(10-11)", "cells_in_the_ending": 1, "outer_planes_before_relaxing": "O, O at 0.5 Å, TiNbO at 0.9 Å, O₂ at 1.5 Å", "on_the_relaxed_bare_face": "each element's outermost atom lies at a depth of 0.0 Å for O, 0.7 Å for Nb and 1.2 Å for Ti", "note": "The lattice lengths are the unstrained crystal's, and the bare levels the strained film's.", "hse06_gap_eV": 1.35, "r2scan_rvv10_gap_without_spin_orbit_coupling_eV": 0.72, "spin_orbit_coupling_included": true, "bare_ionisation_energy_eV": 4.87, "bare_electron_affinity_eV": 3.52}, "fit": "2 cells of TiNb₃O₆(10-11) on 1 of La₂Zr₂O₇(110), with [1-210] along [1-10], in 82.2 Å² and 270 atoms; the film is strained by +1.5% and −3.5% in the plane and +0.9% along its normal", "values": {"valence_offset_eV": 2.66, "conduction_offset_eV": -1.54, "work_of_separation_J_per_m2": 1.13, "shortest_distance_across_A": 1.87, "interface_dipole_eV": 0.88, "alignment": "straddling (type I), with the lower conduction edge in TiNb₃O₆ and the higher valence edge in TiNb₃O₆"}, "standard_errors": {}, "definitions": {"valence_offset_eV": "The film's valence edge less the substrate's.", "conduction_offset_eV": "The film's conduction edge less the substrate's.", "work_of_separation_J_per_m2": "The energy to part the interface into two relaxed slabs, with the film still strained.", "shortest_distance_across_A": "The shortest distance between an atom of the substrate and one of the film.", "interface_dipole_eV": "How far joining raises the film's levels against the substrate's, from where a common vacuum level puts them."}, "search": ["the learned potential PET-MAD, with D3's dispersion, relaxed 32 placings, and has a work of separation of 1.26 J/m² for this one", "La₂Zr₂O₇ ends, before relaxing and in one cell of its face, in O₂, LaZr at 0.3 Å, O₂ at 0.7 Å, La₂Zr₂O₆ at 2.2 Å (the cut goes through a plane of O₄, and leaves it partly filled, with O₂)", "TiNb₃O₆ ends, before relaxing and in one cell of its face, in O, O at 0.5 Å, TiNbO at 0.9 Å, O₂ at 1.5 Å"], "other_endings": [], "bonding": "shortest distance across 1.87 Å (Ti–O, the film's atom first); contacts within 1.17 times their covalent radii and 0.7 Å of both atoms' shortest: Ti–O 1.2 per nm² at 1.87 Å, Nb–O 2.4 per nm² at 2.03–2.24 Å, O–Zr 2.4 per nm² at 2.14–2.60 Å, O–La 3.6 per nm² at 2.39–2.74 Å", "structure": {"cell_A": [[7.625, 0.0, 0.0], [0.0, 10.784, 0.0], [0.0, 0.0, 57.6]], "symbols": "O O La Zr O O La La Zr Zr O O O O O O O O O O La La Zr Zr O O O O La La Zr Zr O O O O O O O O O O La La Zr Zr O O O O La La Zr Zr O O O O O O O O O O La La Zr Zr O O O O La La Zr Zr O O O O O O O O O O La La Zr Zr O O O O La La Zr Zr O O O O O O O O La Zr O O O O Nb Ti O O O Nb Nb O O Nb Nb O O O Ti Nb O O O O Nb Ti O O O Nb Nb O O Nb Nb O O O Ti Nb O O O O Nb Ti O O O Nb Nb O O Nb Nb O O O Ti Nb O O O O Nb Ti O O O Nb Nb O O Nb Nb O O O Ti Nb O O O O Nb Ti O O O Nb Nb O O Nb Nb O O O Ti Nb O O O O Nb Ti O O O Nb Nb O O Nb Nb O O O Ti Nb O O O O Nb Ti O O O Nb Nb O O Nb Nb O O O Ti Nb O O O O Nb Ti O O O Nb Nb O O Nb Nb O O O Ti Nb O O", "substrate_atoms": 110, "positions_from_the_learned_potential_A": [[5.93, 8.13, 6.63], [1.7, 8.14, 6.63], [3.81, 9.62, 6.86], [7.62, 9.26, 6.95], [1.49, 0.01, 7.18], [6.13, 0.01, 7.18], [1.93, 6.74, 8.63], [5.7, 6.74, 8.63], [1.81, 1.2, 8.8], [5.82, 1.2, 8.8], [3.81, 8.34, 8.67], [0.0, 5.55, 8.78], [0.0, 2.13, 8.72], [3.81, 0.68, 8.5], [0.0, 8.57, 8.79], [3.81, 5.23, 8.71], [1.6, 10.75, 10.32], [2.25, 2.71, 10.17], [5.37, 2.71, 10.17], [6.03, 10.75, 10.32], [7.62, 4.05, 10.47], [3.81, 9.31, 10.71], [7.62, 9.36, 10.7], [3.81, 4.12, 10.48], [6.03, 8.11, 10.96], [5.38, 5.39, 10.99], [2.24, 5.39, 10.98], [1.6, 8.11, 10.96], [5.72, 1.35, 12.52], [1.91, 1.35, 12.52], [5.72, 6.74, 12.52], [1.91, 6.74, 12.52], [0.0, 2.7, 12.52], [3.81, 0.0, 12.52], [3.81, 7.63, 12.52], [0.0, 5.85, 12.52], [3.81, 3.16, 12.52], [0.0, 10.32, 12.52], [5.39, 5.39, 14.1], [6.05, 8.09, 14.1], [1.58, 8.09, 14.1], [2.23, 5.39, 14.1], [3.81, 9.44, 14.42], [0.0, 4.04, 14.42], [3.81, 4.04, 14.42], [0.0, 9.44, 14.42], [2.23, 2.7, 14.75], [1.58, 0.0, 14.75], [6.05, 0.0, 14.75], [5.39, 2.7, 14.75], [1.91, 6.74, 16.33], [5.72, 6.74, 16.33], [1.91, 1.35, 16.33], [5.72, 1.35, 16.33], [3.81, 8.09, 16.33], [0.0, 5.39, 16.33], [0.0, 2.23, 16.33], [3.81, 0.46, 16.33], [0.0, 8.55, 16.33], [3.81, 4.93, 16.33], [1.58, 0.0, 17.91], [2.23, 2.7, 17.91], [5.39, 2.7, 17.91], [6.05, 0.0, 17.91], [0.0, 4.04, 18.24], [3.81, 9.44, 18.24], [0.0, 9.44, 18.24], [3.81, 4.04, 18.24], [6.05, 8.09, 18.56], [5.39, 5.39, 18.56], [2.23, 5.39, 18.56], [1.58, 8.09, 18.56], [5.72, 1.35, 20.14], [1.91, 1.35, 20.14], [5.72, 6.74, 20.14], [1.91, 6.74, 20.14], [0.0, 2.7, 20.14], [3.81, 0.0, 20.14], [3.81, 7.63, 20.14], [0.0, 5.85, 20.14], [3.81, 3.16, 20.14], [0.0, 10.32, 20.14], [5.43, 5.39, 21.71], [6.05, 8.08, 21.74], [1.52, 8.19, 21.58], [2.29, 5.38, 21.65], [3.72, 9.28, 21.98], [0.11, 4.12, 22.16], [3.83, 4.1, 22.09], [7.61, 9.37, 22.02], [2.24, 2.73, 22.45], [1.56, 10.77, 22.47], [5.98, 10.75, 22.36], [5.38, 2.69, 22.4], [2.27, 6.42, 24.62], [5.76, 6.58, 23.88], [1.85, 1.33, 23.87], [5.77, 1.28, 23.8], [3.7, 8.17, 23.89], [0.21, 5.58, 23.94], [7.6, 2.19, 23.89], [3.8, 0.71, 24.19], [7.53, 8.7, 24.07], [3.89, 4.97, 23.93], [1.28, 0.44, 25.66], [6.12, 0.04, 25.46], [4.22, 9.45, 25.83], [0.08, 9.6, 25.8], [4.54, 6.81, 25.9], [1.84, 8.5, 26.3], [5.7, 2.3, 50.97], [5.13, 5.29, 50.54], [6.62, 3.83, 50.22], [5.87, 6.89, 49.8], [4.51, 8.12, 49.99], [7.53, 5.66, 49.63], [7.14, 8.29, 49.45], [5.09, 1.85, 49.19], [4.37, 4.5, 48.72], [2.76, 5.98, 48.58], [5.39, 6.34, 48.07], [3.75, 7.8, 48.0], [6.93, 5.01, 47.62], [4.86, 9.36, 47.31], [0.65, 6.66, 47.11], [3.68, 4.26, 46.76], [5.96, 10.72, 46.62], [5.29, 3.07, 46.54], [6.91, 1.74, 46.16], [6.33, 4.72, 45.7], [5.6, 10.6, 44.8], [5.03, 2.8, 44.34], [6.64, 1.45, 43.98], [5.98, 4.61, 43.87], [4.46, 5.67, 43.75], [7.48, 3.25, 43.39], [7.12, 5.94, 43.19], [1.24, 4.86, 42.86], [0.55, 7.53, 42.48], [6.55, 8.97, 42.34], [5.39, 3.94, 41.93], [3.77, 5.38, 41.78], [6.88, 2.65, 41.41], [4.81, 6.96, 41.08], [0.65, 4.27, 40.87], [7.47, 7.23, 40.51], [5.95, 8.3, 40.4], [1.48, 6.07, 40.29], [3.1, 4.71, 39.93], [6.33, 2.31, 39.47], [5.6, 8.19, 38.56], [1.22, 5.78, 38.1], [6.64, 9.83, 37.74], [5.98, 2.2, 37.64], [4.46, 3.26, 37.52], [3.66, 6.23, 37.16], [7.12, 3.53, 36.96], [5.05, 7.85, 36.63], [0.55, 5.12, 36.25], [6.55, 6.56, 36.1], [5.39, 1.53, 35.7], [7.58, 8.36, 35.55], [3.07, 5.63, 35.17], [4.81, 4.55, 34.84], [4.46, 7.25, 34.64], [7.47, 4.83, 34.28], [5.95, 5.89, 34.16], [5.29, 9.05, 34.05], [6.91, 7.7, 33.7], [6.33, 10.69, 33.23], [5.6, 5.78, 32.33], [5.04, 8.78, 31.89], [6.66, 7.41, 31.54], [6.0, 10.59, 31.41], [0.62, 6.19, 31.32], [3.68, 3.85, 30.92], [3.28, 6.55, 30.72], [5.02, 5.5, 30.4], [4.39, 8.13, 30.06], [6.55, 4.13, 29.95], [5.41, 9.92, 29.47], [7.57, 5.94, 29.35], [6.91, 8.61, 29.01], [4.85, 2.22, 28.58], [4.45, 4.9, 28.37], [3.77, 7.99, 28.09], [6.11, 3.59, 28.2], [5.32, 6.66, 27.74], [6.83, 5.25, 27.47], [6.39, 8.42, 27.0], [1.89, 7.69, 50.97], [1.31, 10.69, 50.54], [2.8, 9.23, 50.22], [2.06, 1.5, 49.8], [0.69, 2.73, 49.99], [3.72, 0.27, 49.63], [3.33, 2.9, 49.45], [1.28, 7.25, 49.19], [0.55, 9.89, 48.72], [6.57, 0.59, 48.58], [1.58, 0.95, 48.07], [7.57, 2.4, 48.0], [3.12, 10.4, 47.62], [1.05, 3.96, 47.31], [4.47, 1.26, 47.11], [7.49, 9.65, 46.76], [2.15, 5.33, 46.62], [1.47, 8.46, 46.54], [3.1, 7.13, 46.16], [2.52, 10.11, 45.7], [1.79, 5.2, 44.8], [1.22, 8.19, 44.34], [2.83, 6.84, 43.98], [2.17, 10.0, 43.87], [0.65, 0.28, 43.75], [3.66, 8.64, 43.39], [3.3, 0.55, 43.19], [5.05, 10.25, 42.86], [4.36, 2.14, 42.48], [2.74, 3.58, 42.34], [1.57, 9.33, 41.93], [7.58, 10.77, 41.78], [3.07, 8.04, 41.41], [1.0, 1.57, 41.08], [4.46, 9.66, 40.87], [3.65, 1.84, 40.51], [2.14, 2.91, 40.4], [5.29, 0.67, 40.29], [6.91, 10.11, 39.93], [2.52, 7.7, 39.47], [1.79, 2.8, 38.56], [5.03, 0.39, 38.1], [2.83, 4.44, 37.74], [2.17, 7.59, 37.64], [0.65, 8.65, 37.52], [7.48, 0.84, 37.16], [3.3, 8.92, 36.96], [1.24, 2.45, 36.63], [4.36, 10.51, 36.25], [2.74, 1.17, 36.1], [1.57, 6.93, 35.7], [3.77, 2.97, 35.55], [6.88, 0.24, 35.17], [1.0, 9.95, 34.84], [0.65, 1.86, 34.64], [3.65, 10.22, 34.28], [2.14, 0.5, 34.16], [1.48, 3.66, 34.05], [3.1, 2.31, 33.7], [2.52, 5.29, 33.23], [1.79, 0.39, 32.33], [1.22, 3.37, 31.86], [2.84, 2.05, 31.5], [2.18, 5.17, 31.41], [4.46, 0.85, 31.31], [7.52, 9.22, 30.95], [7.11, 1.12, 30.67], [1.25, 0.08, 30.39], [0.6, 2.69, 29.98], [2.74, 9.58, 29.93], [1.58, 4.51, 29.44], [3.78, 0.61, 29.34], [3.08, 3.26, 28.85], [1.07, 7.48, 28.76], [0.62, 10.21, 28.26], [7.5, 2.41, 27.96], [2.11, 8.84, 28.12], [1.59, 1.29, 27.69], [3.17, 10.68, 27.54], [2.51, 2.86, 27.0]], "relaxed_positions_A": [[5.93, 8.13, 6.63], [1.7, 8.14, 6.63], [3.81, 9.62, 6.86], [7.62, 9.26, 6.95], [1.49, 0.01, 7.18], [6.13, 0.01, 7.18], [1.93, 6.74, 8.63], [5.7, 6.74, 8.63], [1.81, 1.2, 8.8], [5.82, 1.2, 8.8], [3.81, 8.34, 8.67], [0.0, 5.55, 8.78], [0.0, 2.13, 8.72], [3.81, 0.68, 8.5], [0.0, 8.57, 8.79], [3.81, 5.23, 8.71], [1.6, 10.75, 10.32], [2.25, 2.71, 10.17], [5.37, 2.71, 10.17], [6.03, 10.75, 10.32], [7.62, 4.05, 10.47], [3.81, 9.31, 10.71], [7.62, 9.36, 10.7], [3.81, 4.12, 10.48], [6.03, 8.11, 10.96], [5.38, 5.39, 10.99], [2.24, 5.39, 10.98], [1.6, 8.11, 10.96], [5.72, 1.35, 12.52], [1.91, 1.35, 12.52], [5.72, 6.74, 12.52], [1.91, 6.74, 12.52], [0.0, 2.7, 12.52], [3.81, 0.0, 12.52], [3.81, 7.63, 12.52], [0.0, 5.85, 12.52], [3.81, 3.16, 12.52], [0.0, 10.32, 12.52], [5.39, 5.39, 14.1], [6.05, 8.09, 14.1], [1.58, 8.09, 14.1], [2.23, 5.39, 14.1], [3.81, 9.44, 14.42], [0.0, 4.04, 14.42], [3.81, 4.04, 14.42], [0.0, 9.44, 14.42], [2.23, 2.7, 14.75], [1.58, 0.0, 14.75], [6.05, 0.0, 14.75], [5.39, 2.7, 14.75], [1.91, 6.74, 16.33], [5.72, 6.74, 16.33], [1.91, 1.35, 16.33], [5.72, 1.35, 16.33], [3.81, 8.09, 16.33], [0.0, 5.39, 16.33], [0.0, 2.23, 16.33], [3.81, 0.46, 16.33], [0.0, 8.55, 16.33], [3.81, 4.93, 16.33], [1.58, 0.0, 17.91], [2.23, 2.7, 17.91], [5.39, 2.7, 17.91], [6.05, 0.0, 17.91], [0.0, 4.04, 18.24], [3.81, 9.44, 18.24], [0.0, 9.44, 18.24], [3.81, 4.04, 18.24], [6.05, 8.09, 18.56], [5.39, 5.39, 18.56], [2.23, 5.39, 18.56], [1.58, 8.09, 18.56], [5.72, 1.35, 20.14], [1.91, 1.35, 20.14], [5.72, 6.74, 20.14], [1.91, 6.74, 20.14], [0.0, 2.7, 20.14], [3.81, 0.0, 20.14], [3.81, 7.63, 20.14], [0.0, 5.85, 20.14], [3.81, 3.16, 20.14], [0.0, 10.32, 20.14], [5.44, 5.38, 21.72], [6.05, 8.07, 21.74], [1.52, 8.17, 21.6], [2.29, 5.36, 21.64], [3.72, 9.3, 22.0], [0.12, 4.12, 22.16], [3.83, 4.09, 22.08], [7.61, 9.36, 22.03], [2.25, 2.72, 22.45], [1.56, 10.77, 22.45], [5.97, 10.75, 22.35], [5.37, 2.68, 22.39], [2.27, 6.39, 24.66], [5.77, 6.59, 23.89], [1.85, 1.32, 23.86], [5.75, 1.27, 23.78], [3.69, 8.14, 23.89], [0.22, 5.57, 23.95], [7.59, 2.16, 23.87], [3.79, 0.59, 24.13], [7.49, 8.73, 24.09], [3.87, 4.94, 23.94], [1.3, 0.46, 25.68], [6.1, 0.05, 25.48], [4.21, 9.42, 25.82], [0.08, 9.64, 25.82], [4.6, 6.82, 25.91], [1.83, 8.5, 26.31], [5.7, 2.31, 51.0], [5.13, 5.3, 50.56], [6.62, 3.84, 50.25], [5.87, 6.9, 49.82], [4.51, 8.13, 50.01], [7.53, 5.67, 49.65], [7.14, 8.3, 49.47], [5.09, 1.86, 49.21], [4.37, 4.51, 48.75], [2.76, 5.99, 48.6], [5.39, 6.35, 48.09], [3.75, 7.8, 48.02], [6.93, 5.02, 47.65], [4.86, 9.36, 47.33], [0.65, 6.66, 47.13], [3.68, 4.27, 46.79], [5.96, 10.73, 46.65], [5.29, 3.07, 46.56], [6.91, 1.74, 46.18], [6.33, 4.73, 45.73], [5.6, 10.6, 44.82], [5.03, 2.8, 44.36], [6.64, 1.46, 44.0], [5.98, 4.62, 43.89], [4.46, 5.68, 43.77], [7.48, 3.25, 43.41], [7.12, 5.95, 43.21], [1.24, 4.87, 42.88], [0.55, 7.54, 42.5], [6.55, 8.98, 42.36], [5.39, 3.95, 41.96], [3.77, 5.39, 41.81], [6.88, 2.66, 41.43], [4.81, 6.97, 41.1], [0.65, 4.28, 40.9], [7.47, 7.24, 40.54], [5.95, 8.31, 40.42], [1.48, 6.07, 40.31], [3.1, 4.72, 39.96], [6.33, 2.32, 39.49], [5.6, 8.2, 38.59], [1.22, 5.79, 38.13], [6.64, 9.84, 37.77], [5.98, 2.21, 37.66], [4.46, 3.27, 37.54], [3.66, 6.24, 37.18], [7.12, 3.54, 36.98], [5.05, 7.85, 36.65], [0.55, 5.13, 36.27], [6.55, 6.57, 36.13], [5.39, 1.54, 35.72], [7.58, 8.37, 35.57], [3.07, 5.64, 35.2], [4.81, 4.56, 34.87], [4.46, 7.26, 34.66], [7.47, 4.83, 34.3], [5.95, 5.9, 34.19], [5.29, 9.06, 34.08], [6.91, 7.71, 33.72], [6.33, 10.69, 33.26], [5.6, 5.79, 32.35], [5.04, 8.8, 31.91], [6.66, 7.42, 31.56], [5.99, 10.61, 31.43], [0.63, 6.21, 31.37], [3.68, 3.86, 30.97], [3.29, 6.57, 30.73], [5.01, 5.49, 30.43], [4.4, 8.14, 30.06], [6.54, 4.13, 29.96], [5.43, 9.93, 29.52], [7.6, 5.96, 29.4], [6.93, 8.63, 29.03], [4.87, 2.2, 28.61], [4.48, 4.91, 28.43], [3.77, 7.96, 28.1], [6.11, 3.58, 28.21], [5.36, 6.69, 27.79], [6.86, 5.25, 27.54], [6.41, 8.44, 27.04], [1.89, 7.7, 51.0], [1.31, 10.69, 50.56], [2.8, 9.23, 50.25], [2.06, 1.51, 49.82], [0.69, 2.74, 50.01], [3.72, 0.27, 49.65], [3.32, 2.91, 49.47], [1.28, 7.25, 49.21], [0.55, 9.9, 48.75], [6.57, 0.6, 48.6], [1.57, 0.95, 48.09], [7.56, 2.41, 48.02], [3.12, 10.41, 47.65], [1.05, 3.97, 47.33], [4.47, 1.27, 47.13], [7.49, 9.66, 46.79], [2.15, 5.33, 46.65], [1.47, 8.47, 46.56], [3.1, 7.14, 46.18], [2.52, 10.12, 45.73], [1.79, 5.21, 44.82], [1.22, 8.2, 44.36], [2.83, 6.85, 44.0], [2.17, 10.01, 43.89], [0.65, 0.29, 43.77], [3.66, 8.65, 43.41], [3.3, 0.56, 43.21], [5.05, 10.26, 42.88], [4.36, 2.14, 42.5], [2.74, 3.59, 42.36], [1.57, 9.34, 41.96], [7.58, 10.78, 41.81], [3.07, 8.05, 41.43], [1.0, 1.58, 41.1], [4.46, 9.67, 40.9], [3.65, 1.85, 40.54], [2.14, 2.92, 40.42], [5.29, 0.68, 40.31], [6.91, 10.11, 39.96], [2.52, 7.71, 39.49], [1.79, 2.8, 38.59], [5.03, 0.4, 38.13], [2.83, 4.44, 37.77], [2.17, 7.6, 37.66], [0.65, 8.66, 37.54], [7.48, 0.85, 37.18], [3.3, 8.93, 36.98], [1.24, 2.46, 36.65], [4.36, 10.52, 36.27], [2.74, 1.18, 36.13], [1.57, 6.93, 35.72], [3.77, 2.98, 35.57], [6.88, 0.25, 35.2], [1.0, 9.95, 34.87], [0.65, 1.87, 34.66], [3.65, 10.23, 34.3], [2.14, 0.51, 34.19], [1.48, 3.67, 34.08], [3.1, 2.31, 33.72], [2.52, 5.3, 33.26], [1.79, 0.4, 32.35], [1.22, 3.38, 31.88], [2.85, 2.06, 31.53], [2.19, 5.19, 31.43], [4.48, 0.89, 31.34], [7.53, 9.22, 30.99], [7.12, 1.14, 30.7], [1.25, 0.07, 30.42], [0.6, 2.72, 30.01], [2.75, 9.58, 29.96], [1.6, 4.53, 29.48], [3.79, 0.6, 29.36], [3.1, 3.25, 28.89], [1.07, 7.49, 28.78], [0.64, 10.21, 28.29], [7.53, 2.42, 27.99], [2.12, 8.84, 28.13], [1.6, 1.3, 27.73], [3.16, 10.64, 27.57], [2.54, 2.87, 27.04]], "largest_force_eV_per_A": 0.006}, "notes_on_the_results": {"warnings": ["La₂Zr₂O₇'s bare levels, and so the dipole, are those of its partly filled plane, and may be far from a real surface's. So may the line-up, where the crystals hardly bond.", "The joined cell has rearranged, moving an atom of O in La₂Zr₂O₇ by 1.9 Å, and another search could end elsewhere.", "The crystals have begun to react or mix, and the values include that. These atoms have lost at least half of their shortest bonds to their own crystal, and are bonded to the other: 1 O of La₂Zr₂O₇ (from Zr to Nb)."]}, "run_times": ["structure search with the learned potential PET-MAD and D3 (270 atoms): 469 s on 16 vCPUs (Intel Xeon).", "r²SCAN+rVV10 potentials and edges of a bulk crystal in our DFT code, 2 runs (20 to 22 atoms): 7 to 9 s each on 16 vCPUs (AMD EPYC).", "HSE06 band edges of a bulk crystal in our DFT code, 2 runs (20 to 22 atoms): 13 to 40 s each on 60 vCPUs (AMD EPYC).", "r²SCAN+rVV10 relaxation of a slab in our DFT code, 3 runs (110 to 270 atoms): 135 to 1,327 s each on 16 vCPUs (AMD EPYC, Intel Xeon).", "r²SCAN+rVV10 single point of a slab in our DFT code, 3 runs (110 to 270 atoms): 78 to 480 s each on 16 vCPUs (AMD EPYC)."]}